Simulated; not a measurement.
{"formula": "Lu3CmS6", "space_group": "P2_1/m", "property": "Bader charges", "method": {"name": "r²SCAN, with Bader's analysis of the density", "program": "our DFT code", "known_error": "In our tests on over 100 crystals, our DFT code's and VASP's mean charges of an element differed by 0.01 e in the median, and by about 0.3 e at most, in perchlorates, where our DFT code's match a calculation with all the electrons."}, "notes": ["Sites are numbered by element in the order of the structure's list, and are given only where an element's atoms differ by 0.05 e or more.", "A Bader charge is not an oxidation state: in a salt it's usually smaller, and in an alloy it also counts how the atoms share the space.", "Our own script averages the atoms' charges, and gives any maximum of the density on a bond between two like atoms of a non-metal or metalloid to those atoms.", "The values leave out spin–orbit coupling.", "The remaining notes are on the crystal's structure and ground state.", "Nearly all the compounds of Cm from which the hull is built are copies of like elements' compounds, so a missing competing phase is likelier than usual.", "The gap in r²SCAN is typically 20 to 30% too narrow, by our tests.", "r²SCAN can choose the wrong magnetic order, or give one to a crystal that really has none."], "structure": {"cell": {"a": 10.9, "b": 3.898, "c": 11.137, "beta": 109.03}, "sites": [["Lu", "2e", 0.0599, 0.25, 0.1667], ["Lu", "2e", 0.3389, 0.25, 0.9134], ["Lu", "2e", 0.8194, 0.25, 0.4989], ["Cm", "2e", 0.4516, 0.25, 0.3049], ["S", "2e", 0.0229, 0.25, 0.3877], ["S", "2e", 0.1059, 0.25, 0.9408], ["S", "2e", 0.3831, 0.25, 0.5362], ["S", "2e", 0.5814, 0.25, 0.9069], ["S", "2e", 0.6973, 0.25, 0.2493], ["S", "2e", 0.7646, 0.25, 0.7282]], "relaxed_in": "r²SCAN", "starting_structure": "a guess, made by putting other elements into another crystal's structure, with its cell estimated from like compounds, by learned potentials and a fit to DFT's volumes"}, "values": {"mean_charges_e": {"Lu": 2.0, "Cm": 1.88, "S": -1.31}, "charges_of_unlike_sites_e": {"S1": -1.31, "S2": -1.35, "S3": -1.27, "S4": -1.33, "S5": -1.29, "S6": -1.32}, "mean_basin_volumes_Å3": {"Lu": 13.8, "Cm": 19.0, "S": 27.2}}, "ground_state": {"method": "r²SCAN", "program": "our DFT code", "energy_above_hull_meV_per_atom": 0, "magnetic_order": "antiferromagnetic"}, "run_times": {"this_property": ["Our DFT code, r²SCAN single point with Bader charges (20 atoms, 90 k-points, spin-polarised): 2.6 min on 16 vCPUs (Intel Xeon)."]}}